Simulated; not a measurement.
{"formula": "CaAg4P2", "space_group": "R-3m", "property": "Bader charges", "method": {"name": "r²SCAN, with Bader's analysis of the density", "program": "our DFT code", "known_error": "In our tests on over 100 crystals, our DFT code's and VASP's mean charges of an element differed by 0.01 e in the median, and by about 0.3 e at most, in perchlorates, where our DFT code's match a calculation with all the electrons."}, "notes": ["Sites are numbered by element in the order of the structure's list, and are given only where an element's atoms differ by 0.05 e or more.", "A Bader charge is not an oxidation state: in a salt it's usually smaller, and in an alloy it also counts how the atoms share the space.", "Our own script averages the atoms' charges, and gives any maximum of the density on a bond between two like atoms of a non-metal or metalloid to those atoms.", "Electrons between the atoms, as in an electride, count as an atom's unless the density has a maximum there."], "caution": "The crystal's structure or ground state is in some doubt; see the notes after the results.", "values": {"mean_charges_e": {"Ca": 1.46, "Ag": 0.09, "P": -0.9}, "charges_of_unlike_sites_e": {"Ag1": 0.15, "Ag2": 0.02}, "mean_basin_volumes_Å3": {"Ca": 13.7, "Ag": 18.0, "P": 22.9}}, "structure": {"cell": {"a": 4.437, "c": 23.173}, "sites": [["Ca", "3a", 0, 0, 0], ["Ag", "6c", 0, 0, 0.1457], ["Ag", "6c", 0, 0, 0.4227], ["P", "6c", 0, 0, 0.2591]], "relaxed_in": "r²SCAN", "starting_structure": "a guess, made by putting other elements into a structure that a learned potential had relaxed, and scaling its cell"}, "ground_state": {"method": "r²SCAN", "program": "our DFT code", "energy_above_hull_meV_per_atom": 98, "magnetic_order": "none"}, "notes_on_the_results": {"notes": ["The remaining notes are on the crystal's structure and ground state.", "The crystal's relaxation moved far from the starting structure.", "Another structure of this formula, one built by analogy with a form of CaCu₄P₂, in space group P4_2/mnm, lies 30 meV per atom below the crystal."]}, "run_times": {"this_property": ["Our DFT code, r²SCAN single point with Bader charges (7 atoms, 864 k-points): 20 s on 4 vCPUs (Intel Xeon)."]}}